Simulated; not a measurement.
{"formula": "RbCmW2O8", "space_group": "C2/c", "property": "orbital make-up of the electronic states", "method": {"name": "r²SCAN, with Löwdin's projections of the states", "program": "our DFT code", "known_error": "In our tests on 61 crystals, our DFT code and VASP agreed within 0.05 eV on a centre and 1 point on a share nine times in ten, but another choice of orbitals often changes a share by 10 to 60% of itself, and typically moves a centre by 0.1 eV, or by 0.3 for an early metal's d and 0.7 for a metal's p."}, "notes": ["Our DFT code projects the states on free atoms' orbitals, made orthogonal by Löwdin's method, and our own script averages over energy, so counts and shares are approximate.", "A shell's centre is the mean energy of the middle 80% of its filled states, over all its element's atoms, and its marks are the means around their 10% and 90% points. Its count includes its share of the bonds, so a formally empty shell has one too.", "What a shell has below the lowest energy that is counted, as in the 2s bands of N, O and F, is left out, so its count can be short.", "Energies are from the valence-band top, and states are counted down to −12 eV, or −17 for Rb 4p. A shell may have gaps between its marks, so its centre is a mean and needn't be a level. Weight in a distant band can pull a mark far out, and the centre too.", "In reality the 5f states of Cm are much changed by spin–orbit coupling and by correlation, which are left out, so their figures are only a rough guide.", "The shares of the highest filled and the lowest empty state are means over any states that are degenerate with them. Those within 0.3 eV can differ, since a flatter band nearby can outweigh that state.", "The rest of the states lies in shells that aren't named, such as most elements' outer s, or in no orbital, as between the atoms. Most metals' empty p shells aren't projected on, so their neighbours' counts and shares take in part of that weight.", "The d shell of Cm is wide enough to take in part of the neighbours' states, so its weight in the filled states can be too high.", "These states are calculated without spin–orbit coupling, which would split Rb 4p and W 5d.", "The remaining notes are on the crystal's structure and ground state.", "Nearly all the compounds of Cm from which the hull is built are copies of like elements' compounds, so a missing competing phase is likelier than usual.", "In a wide-gap oxide of Ti, V, Nb, Ta, Mo or W, the gap in r²SCAN is typically 0 to 15% below the measured edge of absorption, by our tests.", "With spin–orbit coupling a gap in r²SCAN is usually too narrow, so it needn't be nearer the real one than the gap without.", "r²SCAN can choose the wrong magnetic order, or give one to a crystal that really has none."], "structure": {"cell": {"a": 10.807, "b": 10.636, "c": 7.65, "beta": 130.58}, "sites": [["Rb", "4e", 0, 0.1979, 0.25], ["Cm", "4e", 0, 0.7733, 0.25], ["W", "8f", 0.1929, 0.4992, 0.732], ["O", "8f", 0.0241, 0.3941, 0.9742], ["O", "8f", 0.1319, 0.0772, 0.6933], ["O", "8f", 0.1873, 0.4303, 0.4373], ["O", "8f", 0.2298, 0.1563, 0.1352]], "relaxed_in": "r²SCAN", "starting_structure": "a guess, made by putting other elements into another crystal's structure, with its cell estimated from like compounds, by learned potentials and a fit to DFT's volumes"}, "values": {"filled_shells": {"Rb 4p": {"electrons_per_atom": 6.0, "centre_eV": -8.8, "lower_mark_eV": -8.9, "upper_mark_eV": -8.3}, "Cm 6d": {"electrons_per_atom": 1.1, "centre_eV": -3.26, "lower_mark_eV": -5.4, "upper_mark_eV": -1.2}, "Cm 5f": {"electrons_per_atom": 7.1, "centre_eV": -0.45, "lower_mark_eV": -1.8, "upper_mark_eV": -0.1}, "W 5d": {"electrons_per_atom": 3.1, "centre_eV": -4.36, "lower_mark_eV": -5.5, "upper_mark_eV": -2.6}, "O 2p": {"electrons_per_atom": 4.8, "centre_eV": -2.66, "lower_mark_eV": -5.1, "upper_mark_eV": -1.0}}, "shares_within_0.3_eV_of_the_valence_band_top_percent": {"Cm 5f": 73, "O 2p": 23, "W 5d": 1, "Cm 6d": 1, "the rest": 1}, "shares_within_0.3_eV_of_the_conduction_band_bottom_percent": {"W 5d": 61, "O 2p": 26, "Cm 6d": 5, "Cm 5f": 4, "the rest": 4}, "shares_of_the_highest_filled_state_percent": {"Cm 5f": 67, "O 2p": 29, "Cm 6d": 1, "W 5d": 1, "the rest": 1}, "shares_of_the_lowest_empty_state_percent": {"W 5d": 63, "O 2p": 26, "Cm 6d": 7, "Cm 5f": 2, "the rest": 3}}, "ground_state": {"method": "r²SCAN", "program": "our DFT code", "energy_above_hull_meV_per_atom": 0, "magnetic_order": "antiferromagnetic"}, "notes_on_the_results": {"notes": ["The highest energy at which Rb 4p holds most of the states is −8.67 eV, and the next band begins 2.70 eV above that."]}, "run_times": {"this_property": ["Our DFT code, r²SCAN single point with density of states (24 atoms, 80 k-points, 810-point k-mesh for the density of states, spin-polarised): 2.6 min on 16 vCPUs (AMD EPYC)."]}}